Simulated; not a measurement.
{"formula": "Ag3SiP7", "space_group": "P2_1/m", "property": "Seebeck coefficient against doping and temperature", "of": {"carriers": "holes"}, "method": {"name": "Boltzmann equation at a constant relaxation time, on HSE06's bands with spin–orbit coupling, as our own script fitted them to its levels and r²SCAN's", "program": "The DFT code and BoltzTraP2 26.3.1", "known_error": "In our tests on 16 doped crystals with gaps under 1 eV in r²SCAN, it missed 66 measured coefficients by 20 μV/K in the median, and nine in ten by under 70. Our checks add no k-points between the lines that a note describes, so a value can occasionally be off by several times what they show, above all where many bands cross near an edge, as in a supercell."}, "notes": ["Each mass is that of one parabolic band with as many holes and the same conductivity or Seebeck coefficient. Those are of the holes alone, and count the undoped crystal's own among them.", "The values without an axis are for grains of all orientations side by side. In so low a symmetry the axes are the conductivity's principal ones, which are found anew at each doping and temperature.", "While one sign of carrier conducts, the coefficient depends on how the relaxation time changes with energy, and not on its length. The second set of values has scattering in proportion to the density of states, which in doped crystals missed measurements by more, nearly always falling short, and sometimes had the wrong sign.", "The highest power factor is sought among the dopings of 10¹⁷ to 10²¹ per cm³ that give the coefficient the carriers' own sign, and leave the Fermi level within 0.5 eV of the gap.", "Doping only moves the Fermi level in the static crystal's bands, which is crude at 10²¹ per cm³. Phonon drag and polarons are left out, and whether the crystal can be so doped or so heated isn't calculated."], "caution": "Some of these results are doubtful; see the notes after them.", "values": {"net_doping_per_cm3": [1e+18, 1e+19, 1e+20, 1e+21], "seebeck_coefficient_microvolt_per_K": {"300 K": [498, 302, 126, 41], "600 K": [589, 392, 203, 73], "900 K": [513, 447, 256, 101]}, "seebeck_coefficient_with_scattering_by_density_of_states_microvolt_per_K": {"300 K": [449, 255, 93, 7], "600 K": [538, 342, 155, 21], "900 K": [436, 388, 197, 40]}, "seebeck_coefficient_by_axis_microvolt_per_K": {"best conducting": {"300 K": [498, 303, 127, 40], "600 K": [589, 392, 203, 64], "900 K": [556, 444, 252, 86]}, "second": {"300 K": [500, 305, 129, 40], "600 K": [585, 388, 197, 79], "900 K": [519, 440, 248, 115]}, "third": {"300 K": [488, 292, 118, 50], "600 K": [597, 400, 218, 88], "900 K": [368, 476, 291, 120]}}, "conductivity_over_relaxation_time_1e18_per_ohm_m_s": {"300 K": [0.045, 0.45, 4.1, 32], "600 K": [0.04, 0.4, 3.8, 31], "900 K": [0.043, 0.36, 3.5, 29]}, "conductivity_over_relaxation_time_by_axis_1e18_per_ohm_m_s": {"best conducting": {"300 K": [0.074, 0.73, 6.8, 54], "600 K": [0.066, 0.66, 6.4, 51], "900 K": [0.068, 0.6, 5.8, 45]}, "second": {"300 K": [0.043, 0.42, 4.0, 27], "600 K": [0.038, 0.38, 3.7, 27], "900 K": [0.039, 0.34, 3.2, 26]}, "third": {"300 K": [0.018, 0.18, 1.6, 15], "600 K": [0.016, 0.16, 1.5, 15], "900 K": [0.021, 0.16, 1.6, 15]}}, "undoped_seebeck_coefficient_microvolt_per_K": {"600 K": -165, "900 K": -104}, "undoped_seebeck_coefficient_with_scattering_by_density_of_states_microvolt_per_K": {"600 K": -318, "900 K": -164}, "undoped_seebeck_coefficient_by_axis_microvolt_per_K": {"best conducting": {"600 K": 80, "900 K": 74}, "second": {"600 K": -479, "900 K": -335}, "third": {"600 K": -127, "900 K": -93}}, "undoped_conductivity_over_relaxation_time_1e18_per_ohm_m_s": {"600 K": 0.00059, "900 K": 0.024}, "undoped_conductivity_over_relaxation_time_by_axis_1e18_per_ohm_m_s": {"best conducting": {"600 K": 0.00075, "900 K": 0.031}, "second": {"600 K": 0.00063, "900 K": 0.025}, "third": {"600 K": 0.00038, "900 K": 0.017}}, "undoped_carriers_of_each_sign_per_cm3": {"600 K": 6100000000000000.0, "900 K": 2.8e+17}, "fermi_level_below_the_valence_band_top_eV": {"300 K": [-0.09, -0.02, 0.06, 0.3], "600 K": [-0.23, -0.11, 0.03, 0.28], "900 K": [-0.39, -0.22, -0.02, 0.26]}, "conductivity_mass_in_electron_masses": {"300 K": [0.63, 0.63, 0.68, 0.88], "600 K": [0.7, 0.71, 0.73, 0.91], "900 K": [0.77, 0.78, 0.8, 0.97]}, "seebeck_mass_in_electron_masses": {"300 K": [1.0, 1.0, 1.0, 1.4], "600 K": [1.0, 1.1, 1.1, 1.2], "900 K": [1.1, 1.1, 1.1, 1.2]}, "highest_power_factor_over_relaxation_time_1e10_W_per_m_K2_s": {"300 K": 6.7, "600 K": 18, "900 K": 31}, "doping_at_that_power_factor_per_cm3": {"300 K": 7e+19, "600 K": 3e+20, "900 K": 5e+20}, "seebeck_coefficient_at_that_power_factor_microvolt_per_K": {"300 K": 147, "600 K": 131, "900 K": 138}, "gap_of_these_bands_eV": 0.96}, "structure": {"cell": {"a": 6.213, "b": 10.989, "c": 6.318, "beta": 106.93}, "sites": [["Ag", "2e", 0.0775, 0.25, 0.31], ["Ag", "4f", 0.3046, 0.6161, 0.6961], ["Si", "2e", 0.6932, 0.25, 0.9455], ["P", "2e", 0.3041, 0.25, 0.731], ["P", "4f", 0.1704, 0.0816, 0.8356], ["P", "4f", 0.1992, 0.6031, 0.2779], ["P", "4f", 0.2837, 0.0806, 0.1957]], "relaxed_in": "r²SCAN", "starting_structure": "a guess, made by putting other elements into another crystal's structure, and relaxing or resizing it with learned potentials"}, "ground_state": {"method": "r²SCAN", "program": "dft", "energy_above_hull_meV_per_atom": 23, "magnetic_order": "none"}, "notes_on_the_results": {"notes": ["The bands are r²SCAN's, corrected by a fit to HSE06's own levels at 37 k-points. Near the edges the fit misses a point that is left out of it by about 3 meV, on average.", "The bands have a gap of 0.96 eV. HSE06 was made self-consistent on a thin k-mesh, which can widen a narrow gap by about 0.05 eV.", "Within 0.3 eV of their top, the valence bands have maxima at a point near k = (0.38, 0, −0.6) (2 valleys) and at the zone-boundary point k = (0.5, 0, −0.5) (one valley, 0.27 eV lower). Here k is in the reciprocal axes of the conventional cell. Valleys with a barrier of under 15 meV between them count as one. Where two bands cross, the interpolation can make the crossing look like a valley.", "The sums count the calculated bands' states within 1.2 eV of the band edges, with BoltzTraP2's limit on the Fermi function's argument (fd._FD_XMAX) set to 60. For the second set, our script finds the mean squared velocity at each energy in bins of 0.005 meV, on up to eight randomly shifted k-meshes.", "BoltzTraP2 interpolated the bands from 831 k-points that symmetry leaves distinct, and misses further points near the edges by about 3 meV. The crystal's lattice planes lie up to 11.0 Å apart, so each k-point near a band edge was put on a line of 12 across the zone, at right angles to those planes. As a check, the sums were repeated with lines of half as many, and with a Fourier series that is smoother from one line to the next, each time with other random shifts. That changes the given tables of Seebeck coefficients and conductivities by 2% or less, with a coefficient's size taken as at least 86 μV/K and at most 500.", "The undoped crystal's own electrons and holes change the coefficient by 10 μV/K or more up to 10¹⁸ per cm³ at 900 K, and the second set's often at heavier doping and lower temperature too. Those values hang on the gap, and on giving electrons and holes the same relaxation time.", "The undoped values hang on the gap, and the coefficient above all on the assumption that electrons and holes have the same relaxation time. At 600 K they hold only for a perfect crystal, since a real one's defects can outnumber so few carriers. At 300 K so few carriers cross the gap that they aren't given.", "The remaining notes are on the crystal's structure and ground state.", "At its size, the gap in r²SCAN is typically 20 to 40% too narrow, by our tests, and can be under half the real one."]}, "run_times": {"this_property": ["r²SCAN+SOC single point with band energies, 8 runs (22 atoms, 48 k-points): from 23 s (bands at 36 k-points) to 89 s (bands at 55 k-points) on 16 vCPUs, summing to 6.1 min.", "Gaussian-process model of a hybrid's correction to the bands, 3 runs: 1 s each on 4 vCPUs (AMD EPYC), summing to 3 s.", "HSE06+SOC single point with band energies, 4 runs (22 atoms, 12 k-points, light settings): from 1.9 min (bands at 6 k-points) to 2.4 min (bands at 9 k-points) on 32 vCPUs (Intel Xeon), summing to 8.4 min.", "r²SCAN+SOC single point with band energies, 7 runs (22 atoms, 48 k-points): from 56 s to 4.5 min (both of those: bands at 70 k-points) on 16 vCPUs (Intel Xeon), summing to 16 min.", "BoltzTraP2, band interpolation and Boltzmann transport, 3 runs (22 atoms, 12 bands): from 15 s to 15 s (both of those: 831 irreducible k-points) on 4 vCPUs (AMD EPYC), summing to 45 s.", "BoltzTraP2, band interpolation and search for valleys (22 atoms, 12 bands, 349 irreducible k-points): 4 s on 4 vCPUs (AMD EPYC).", "Together these used 11 vCPU-hours."]}}